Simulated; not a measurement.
{"material": "amorphous Ge₃₂As₂₃Se₄₅", "family": "chalcogenide glasses", "design": {"Ge": 32, "As": 23, "Sb": 0, "Si": 0, "Ga": 0, "chalcogens": {"Se": 100}}, "nominal_atomic_percent": {"Ge": 32, "As": 23, "Se": 45.0}, "method": "One small cell of this glass, which a learned potential quenched from the melt. r²SCAN-D3 in the DFT code relaxed the atoms without spin, in a cell whose volume the potential had set, and HSE06 was run on the result. A gap lies between a cell's highest filled and lowest empty levels at Γ. The gap without tail states leaves about four orbitals per hundred atoms out of each band. The formation energy is from the elements' crystals, with no correction. The quench is many orders of magnitude faster than any real melt's, and the glass has no hydrogen or pores, so a deposited film may be denser or lighter. This composition may crystallise or unmix when it is really melted. In tests r²SCAN-D3 lowered the potential's resting cells by 20 to 75 meV/atom, so the potential's structures are approximate.", "check_against_measurements": "None of these values has been checked against measurements.", "atoms_in_the_cell": {"As": 18, "Ge": 25, "Se": 35}, "shows_crystalline_order": false, "formation_energy_ev_per_atom": -0.086, "r2scan_gap_ev": 0.757, "r2scan_gap_without_tail_states_ev": 1.48, "hse06_gap_ev": 1.136, "hse06_gap_without_tail_states_ev": 1.904, "relaxation": {"converged": true, "steps": 13, "energy_change_ev": -2.041, "largest_force_left_ev_per_angstrom": 0.051}, "structure_from_the_learned_potential": {"cubic_cell_side_angstrom": 13.002, "positions_angstrom": {"As": [[3.153, 3.373, 9.098], [0.837, 8.286, 6.1], [2.617, 9.113, 10.405], [1.076, 12.939, 4.863], [5.48, 2.147, 2.939], [10.207, 12.214, 4.372], [0.627, 2.282, 5.69], [8.2, 4.446, 7.894], [9.473, 1.604, 6.725], [7.213, 0.59, 6.309], [10.572, 7.355, 10.678], [11.411, 2.277, 9.541], [3.035, 2.423, 2.275], [4.144, 4.876, 11.887], [0.155, 9.81, 4.298], [0.471, 1.008, 8.78], [8.498, 7.394, 1.032], [8.69, 1.186, 4.432]], "Ge": [[2.135, 9.433, 2.84], [8.919, 11.302, 0.336], [2.479, 3.316, 4.502], [0.069, 11.534, 9.32], [7.379, 4.041, 0.534], [2.8, 0.115, 3.117], [9.914, 0.685, 0.577], [9.868, 8.985, 12.707], [12.675, 9.291, 8.095], [3.878, 8.606, 12.51], [10.181, 0.67, 11.025], [9.031, 8.763, 2.981], [10.5, 5.063, 11.772], [5.146, 5.489, 5.34], [4.459, 10.278, 9.03], [3.056, 9.322, 6.244], [9.624, 7.233, 8.446], [12.134, 0.487, 3.434], [11.531, 8.586, 2.86], [10.271, 5.698, 1.172], [9.385, 5.772, 4.786], [3.265, 5.401, 2.12], [7.271, 11.62, 11.477], [4.834, 10.605, 0.806], [8.882, 11.206, 8.533]], "Se": [[9.33, 3.695, 2.043], [11.962, 6.232, 2.804], [4.398, 3.127, 5.833], [12.25, 0.272, 1.08], [3.011, 11.453, 7.278], [8.52, 3.885, 11.257], [12.788, 7.569, 9.822], [7.924, 0.507, 10.088], [2.089, 5.641, 4.276], [5.565, 5.575, 2.86], [7.36, 11.239, 6.473], [5.284, 3.488, 10.269], [10.959, 12.69, 6.659], [7.355, 6.652, 8.462], [8.07, 7.881, 4.942], [4.117, 9.235, 4.097], [4.98, 12.069, 11.873], [7.485, 9.714, 10.044], [7.48, 4.291, 5.553], [10.346, 9.216, 7.293], [12.304, 3.573, 11.364], [1.579, 11.085, 11.154], [2.207, 7.686, 1.083], [5.456, 6.917, 11.872], [12.035, 2.834, 3.95], [4.58, 8.202, 7.632], [11.0, 11.422, 10.604], [10.455, 5.329, 7.228], [2.344, 11.434, 1.404], [12.054, 9.245, 0.634], [7.818, 10.786, 2.43], [5.083, 12.846, 3.687], [2.132, 1.575, 10.401], [2.422, 5.363, 10.298], [6.43, 1.754, 0.735]]}}, "structure_relaxed_by_dft": {"cubic_cell_side_angstrom": 13.002, "positions_angstrom": {"As": [[2.572, 3.816, 9.528], [0.843, 8.425, 6.136], [2.552, 9.051, 10.623], [1.09, 12.913, 4.86], [5.45, 2.265, 2.868], [10.217, 12.077, 4.392], [0.645, 2.247, 5.619], [8.281, 4.354, 7.939], [9.316, 1.646, 6.419], [7.125, 0.472, 5.93], [10.582, 7.48, 10.696], [11.259, 2.084, 9.509], [3.017, 2.514, 2.163], [4.382, 4.96, 12.195], [0.123, 9.846, 4.228], [0.402, 0.987, 8.763], [8.657, 7.334, 0.777], [8.734, 1.051, 4.104]], "Ge": [[2.209, 9.564, 2.924], [8.867, 11.285, 0.228], [2.55, 3.289, 4.527], [0.009, 11.6, 9.482], [7.25, 4.266, 0.534], [2.819, 0.234, 3.12], [9.799, 0.682, 0.689], [9.978, 9.095, 12.646], [12.629, 9.486, 8.081], [3.855, 8.801, 12.722], [10.113, 0.612, 11.15], [9.156, 8.509, 2.831], [10.67, 5.011, 11.72], [5.053, 5.449, 5.334], [4.474, 9.831, 9.251], [3.095, 9.441, 6.427], [9.624, 7.246, 8.442], [12.105, 0.391, 3.402], [11.658, 8.487, 2.715], [10.438, 5.698, 1.096], [9.6, 5.254, 4.584], [3.346, 5.383, 2.102], [7.085, 11.635, 11.412], [4.829, 10.902, 0.889], [8.782, 11.348, 8.1]], "Se": [[9.257, 3.913, 2.114], [12.202, 6.154, 2.631], [4.375, 3.091, 5.974], [12.202, 0.174, 1.062], [3.428, 11.421, 7.72], [8.748, 3.774, 11.305], [12.781, 7.78, 9.853], [7.873, 0.534, 10.15], [2.304, 5.674, 4.388], [5.621, 5.447, 2.855], [7.441, 11.111, 6.04], [4.927, 3.867, 10.051], [10.875, 12.707, 6.675], [7.389, 6.569, 8.445], [8.269, 7.425, 4.698], [4.144, 9.539, 4.267], [4.796, 12.146, 11.765], [6.906, 9.838, 9.77], [7.61, 4.04, 5.603], [10.376, 9.182, 7.185], [12.431, 3.601, 10.983], [1.584, 11.121, 11.213], [2.329, 7.732, 1.327], [5.395, 7.149, 11.924], [12.074, 2.748, 3.87], [4.417, 7.961, 7.678], [10.91, 11.352, 10.548], [10.56, 5.206, 7.645], [2.334, 11.494, 1.427], [12.179, 9.334, 0.545], [7.999, 10.571, 2.406], [5.093, 12.886, 3.583], [2.118, 1.548, 10.375], [2.109, 5.269, 11.444], [6.417, 1.929, 0.689]]}}, "run_times": ["a learned potential's quench at 0.5 K/ps in LAMMPS, 4 melts to a run, 4 runs (400 atoms): 7,285 to 7,325 s each on 4 vCPUs (AMD EPYC).", "a learned potential's quench of 6 small cells in LAMMPS (78 atoms): 209 s on 4 vCPUs (AMD EPYC).", "r²SCAN-D3 relaxation, 6 runs (78 to 79 atoms): 127 to 245 s each on 16 vCPUs (Intel Xeon).", "r²SCAN-D3 single point, 6 runs (78 to 79 atoms): 18 to 40 s each on 16 vCPUs (Intel Xeon).", "HSE06 single point, 6 runs (78 to 79 atoms): 252 to 390 s each on 16 vCPUs (Intel Xeon)."]}